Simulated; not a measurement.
{"capacitor": "A film of tetragonal (P4mm) BaTiO₃ (001), 17 cation planes thick, ending in BaO, at the polar bulk's lattice, between Ag(001) electrodes", "model": "It's a periodic stack at 0 K, which starts as one domain with abrupt, coherent interfaces, though the search may move their outermost anions. One slab of the electrode joins the film's top to the next image's bottom, which shorts the capacitor. The cell's area is 15.7 Å², each plane has 1 of the film's cations, and the electrodes are strained onto it. All but three planes at each face of the film move sideways as one, so in its middle the octahedra can't tilt, nor the film polarise in its plane. Each electrode is centred on the fourfold axis of a simple perovskite's cell, and the stack is held to whatever symmetry it has.", "method": "Plane-wave PAW DFT in VASP 6.6.1 at 520 eV, with 6 irreducible k-points, Gaussian smearing of 0.15 eV and no spin. For each face the learned potential PET-MAD proposed structures, from the registries that keep a simple perovskite's fourfold axis, at one orientation of the electrode. Where it found several low ones, they were ranked by three DFT steps each, in a film of 9 cation planes whose middle was held as in the bulk. The whole stack's atoms and its third cell vector were then relaxed in r²SCAN+rVV10, with PET-MAD proposing the steps. Every other method is a single point on that structure. A barrier is the distance from the Fermi level to the film's band edge, extrapolated to its outermost cations along the straight line of the electrostatic potential at its middle's atoms, whose slope is the field. In a polar (001) fluorite that line is fitted with a tail from each face, which falls to 31% a plane, so its field is the one that the middle would have without the faces' distortions. r²SCAN+rVV10's edges are those of a crystal that repeats the film's middle, on a Γ-centred mesh and without spin–orbit coupling. Each other method's edges are those, moved by its difference from r²SCAN+rVV10 in the bulk. r²SCAN+rVV10, PBEsol, LDA and RPBE, whose gaps are too small, are each self-consistent in the whole stack, as is TASK, whose gap is wider. The values with HSE06's edges keep r²SCAN+rVV10's potential and Fermi level in the stack. Here HSE06 is also self-consistent in the whole stack, electrode included, on a coarser mesh of 3 irreducible k-points. Its difference from r²SCAN+rVV10 on that mesh is added to r²SCAN+rVV10's values on the usual one. A hybrid isn't reliable in metals, so neither HSE06 value is a reference for the other. As a second code, Quantum ESPRESSO 7.5 repeats PBEsol on the same structure and k-points, with PseudoDojo's norm-conserving pseudopotentials at 84 Ry.", "known_errors": "These ideal interfaces miss our marks against measured ones, which are rough, oxidised and full of defects. Our 52 barriers with HSE06's edges are a mean of 0.6 eV (28%) off, counting three that we couldn't calculate as wholly wrong, and their changes between electrodes 0.47 eV (94%), with 71% of signs right. In GaN the Fermi level always came out too near the valence band, by up to 1.2 eV. In our own tests, HSE06 in the whole stack differed from its edges alone by a mean of 0.15 eV, and by up to 0.7 (25%). An electrode twice as thick moved two stacks' barriers by up to 0.07 eV (3%), and Quantum ESPRESSO matched VASP's PBEsol barriers to a mean of 0.01 eV (under 1%). Faces of nearly the same energy can have very different barriers, and the search can miss a lower one. Between HfO₂, Hf₀.₅Zr₀.₅O₂ and ZrO₂ on one electrode, beyond the usual shift between those films, 30% of the barriers differed by over 0.25 eV (14% of their mean), and the worst by 2.5 eV, which can reverse the change on switching. So such a difference may come from the face that was found, and not from the film or electrode.", "numerical_checks": "The relaxation took 7 DFT points, and left a largest force of 0.022 eV/Å. A single point with spin ended with no moment over 0.05 µB. A finer k-mesh moves PBEsol's barriers by up to 0.106 eV (5.8% of its gap), and the voltage across the film from -0.692 to -0.683 V (by 1%).", "doubts": ["Some of these results are doubtful; see the notes after them."], "the_film's_bulk": {"lattice": "stress-free", "atoms_in_its_cell": 5, "that_cell's_r²SCAN+rVV10_edges_A": [3.965, 3.965, 4.061], "angles_deg": [90.0, 90.0, 90.0], "gaps_eV": {"r²SCAN+rVV10": 2.23, "PBEsol": 1.83, "LDA": 1.78, "RPBE": 1.91, "TASK": 2.62, "HSE06": 3.33}, "the_polar_phase's_r²SCAN+rVV10_polarisation_across_the_film_uC_per_cm2": 34.4, "its_PBEsol_optical_permittivity": 5.65}, "the_electrodes": {"crystal": "fcc Ag", "face": "Ag(001)", "r²SCAN+rVV10_bulk_a_b_c_A": [4.084, 4.084, 4.084], "principal_strains_to_fit_the_film_percent": [-2.9, -2.9], "atomic_planes": 5, "atoms_in_its_first_plane": {"Ag": 2}}, "outcome_polarised_upwards": "It stays polar, with 67% of the bulk's polarisation across its middle.", "barriers_at_the_bottom_and_top_eV": {"HSE06's edges on r²SCAN+rVV10's line-up": {"for_electrons": [1.64, 0.88], "for_holes": [1.67, 2.43]}, "r²SCAN+rVV10": {"for_electrons": [1.25, 0.49], "for_holes": [0.96, 1.72]}, "PBEsol": {"for_electrons": [1.08, 0.39], "for_holes": [0.72, 1.41]}, "LDA": {"for_electrons": [1.04, 0.32], "for_holes": [0.72, 1.44]}, "RPBE": {"for_electrons": [1.13, 0.38], "for_holes": [0.75, 1.51]}, "TASK": {"for_electrons": [1.48, 0.57], "for_holes": [1.13, 2.03]}, "HSE06 in the whole stack": {"for_electrons": [1.82, 0.97], "for_holes": [1.49, 2.34]}, "PBEsol in Quantum ESPRESSO": {"for_electrons": [1.11, 0.42], "for_holes": [0.7, 1.39]}}, "upward_field_in_the_film_MV_per_cm": {"r²SCAN+rVV10": -2.4, "PBEsol": -2.2, "LDA": -2.3, "RPBE": -2.4, "TASK": -2.8, "HSE06 in the whole stack": -2.6, "PBEsol in Quantum ESPRESSO": -2.1}, "barriers_on_the_coarser_mesh_eV": {"r²SCAN+rVV10": {"for_electrons": [1.38, 0.64], "for_holes": [0.82, 1.56]}, "HSE06": {"for_electrons": [1.95, 1.13], "for_holes": [1.36, 2.19]}}, "notes_on_the_results": {"doubts": ["In this stack, a finer k-mesh moves PBEsol's barriers by up to 0.106 eV (5.8% of its gap), and the voltage across the film from -0.692 to -0.683 V (by 1%)."]}, "run_times": ["search for an interface's structure with the learned potential PET-MAD, 2 runs (27 atoms): 22 to 23 s each on 8 vCPUs (AMD EPYC).", "first relaxation of a capacitor with the learned potential PET-MAD, 3 runs (32 to 52 atoms): 10 to 12 s each on 8 vCPUs (AMD EPYC, Intel Xeon).", "PBEsol single points of a capacitor, and of a crystal that repeats its film's middle, in Quantum ESPRESSO (52 atoms): 904 s on 32 vCPUs (AMD EPYC)."]}